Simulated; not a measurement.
{"series": "Core-level shifts of Si in diamond", "what_changes": "its site, its partner and the charge", "about": "These values are gathered from the members' own records, and the series may have further members that aren't given here. A pair of members is compared in the methods that have both. The methods disagree on it if two put it in opposite orders, each by more than any stated margin, and it's otherwise too close to tell if one is within that margin. Signs are counted likewise. A percentage is null where the mean size is within the margin. Agreement between methods doesn't show that they're right.", "quantities": [{"quantity": "its Si 2p shift, against the line of Si_C(0) in the same crystal, in eV", "methods_and_checks": ["Each is a ΔSCF shift in VASP, with a whole core hole, on r²SCAN's structure in a cell of 216 sites, and is positive for a higher binding energy. A small v is a vacancy. This method missed its lab check: r²SCAN's shifts of hosts' atoms were a mean 56% off those measured for the same bonds at surfaces, at interfaces and in films, mostly too large at charged defects and too small at neutral ones, and its shifts of guests were 89% off. That of Si–H in silicon had the wrong sign, and no metal's line was checked. In our tests on a few gas molecules, the frozen core of this PAW file for Si made Si 2p shifts about 10% larger than all-electron ΔSCF's in PySCF with bonds to F or Cl, and about 20% with bonds to O. With one k-point, atoms that should be alike beside a deep defect in silicon can differ in their places and shifts, and the most shifted of them is the one given. This host has shown the same error."], "members": [{"member": "Al_C–Si_C(+1)", "note": "The Si has 3 C at 1.79 Å and 1 Al at 2.22 Å.", "r²SCAN": 1.61, "HSE06": 1.79, "PBEsol": 1.55}, {"member": "Be_C–Si_C(0)", "note": "The Si has 6 C at 1.80 to 2.27 Å and 1 Be at 1.95 Å.", "r²SCAN": 0.91, "HSE06": 1.03, "PBEsol": 0.84}, {"member": "Mg_C–Si_C(0)", "note": "The Si has 6 C at 1.82 to 2.27 Å and 1 Mg at 2.20 Å. A list of an atom's neighbours stops at twelve or fourteen, and may skip mere contacts, so more atoms can lie within its range of lengths.", "r²SCAN": 0.39, "HSE06": 0.52, "PBEsol": 0.34}, {"member": "N_C–Si_C(+1)", "note": "The Si has 1 N at 1.72 Å and 3 C at 1.72 Å.", "r²SCAN": 1.93, "HSE06": 1.96, "PBEsol": 1.88}, {"member": "N_C–Si_C(-1)", "note": "The Si has 1 N at 1.62 Å and 3 C at 1.74 to 1.81 Å.", "r²SCAN": -0.68, "HSE06": -0.69, "PBEsol": -0.72}, {"member": "Si_C–C_i(-2)", "note": "The Si has 6 C at 1.85 to 2.20 Å.", "r²SCAN": -2.58, "HSE06": -2.58, "PBEsol": -2.59}, {"member": "Si_C–H_i(+1)", "note": "The Si has 4 C at 1.72 to 1.74 Å.", "r²SCAN": 0.94, "HSE06": 0.96, "PBEsol": 0.93}, {"member": "Si_C–H_i(-1)", "note": "The Si has 1 H at 1.39 Å and 4 C at 1.74 to 1.78 Å.", "r²SCAN": -2.19, "HSE06": -2.26, "PBEsol": -2.12}, {"member": "Si_C–v_C(-2)", "note": "The Si has 6 C at 1.95 to 1.96 Å.", "r²SCAN": -1.88, "HSE06": -1.87, "PBEsol": -1.93}], "agreement": {"margin": 0.1, "all methods": {"on_each_member's_sign": {"agree": 9, "disagree": 0}, "on_each_pair's_order": {"agree": 35, "disagree": 0, "too_close_to_tell": 1}}, "HSE06 against r²SCAN": {"on_each_member's_sign": {"agree": 9, "disagree": 0}, "on_each_pair's_order": {"agree": 35, "disagree": 0, "too_close_to_tell": 1}, "mean_difference": 0.0456, "mean_absolute_difference_as_percent_of_the_mean_size": 4.3, "mean_absolute_difference_in_changes_between_members_as_percent_of_their_mean_size": 4.6}, "PBEsol against r²SCAN": {"on_each_member's_sign": {"agree": 9, "disagree": 0}, "on_each_pair's_order": {"agree": 35, "disagree": 0, "too_close_to_tell": 1}, "mean_difference": -0.03, "mean_absolute_difference_as_percent_of_the_mean_size": 3.1, "mean_absolute_difference_in_changes_between_members_as_percent_of_their_mean_size": 2.2}}}]}